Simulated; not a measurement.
{"formula": "Fr2MnH5", "space_group": "I4mm", "property": "effective masses", "method": {"name": "r²SCAN without spin–orbit coupling or phonons, as the bare bands' conductivity masses, averaged over each edge's carriers at 300 K", "program": "The DFT code and BoltzTraP2 26.3.1"}, "notes": ["A carrier's mass is the harmonic mean over directions.", "The distance to the next band is the least at one k-point, among the states within 0.1 eV of the edge.", "The masses are averaged over magnetic domains.", "The moments are held in their order, which a real crystal may have lost at 300 K. Another order, even of nearly the same energy, can halve or double a heavy mass.", "The remaining notes are on the crystal's structure and ground state.", "Nearly all the compounds of Fr from which the hull is built are copies of like elements' compounds, so a missing competing phase is likelier than usual.", "r²SCAN can choose the wrong magnetic order, or give one to a crystal that really has none."], "caution": "Some of these results are doubtful; see the notes after them.", "values": {"electron_mass_mₑ": 1.9, "electron_masses_by_direction_mₑ": {"in the ab plane": 1.5, "along c": 4.1}, "electron_density_of_states_mass_mₑ": 2.0, "effective_density_of_conduction_states_at_300_K_per_cm3": 6.9e+19, "distance_to_the_next_conduction_band_of_its_spin_eV": 0.05, "hole_mass_mₑ": 9.8, "hole_masses_by_direction_mₑ": {"in the ab plane": 15, "along c": 5.9}, "hole_density_of_states_mass_mₑ": 8.3, "effective_density_of_valence_states_at_300_K_per_cm3": 6e+20, "distance_to_the_next_valence_band_of_its_spin_eV": 1.21}, "structure": {"cell": {"a": 6.545, "c": 9.006}, "sites": [["Fr", "4b", 0, 0.5, 0], ["Mn", "2a", 0, 0, 0.2243], ["H", "2a", 0, 0, 0.0303], ["H", "8c", 0.1774, 0.1774, 0.26]], "relaxed_in": "r²SCAN", "starting_structure": "a guess, made by putting other elements into another crystal's structure, with its cell estimated from like compounds, by learned potentials and a fit to DFT's volumes"}, "ground_state": {"method": "r²SCAN", "program": "dft", "energy_above_hull_meV_per_atom": 11, "magnetic_order": "antiferromagnetic"}, "notes_on_the_results": {"notes": ["The magnetic cell is twice as large as the crystal's primitive cell. That folds the bands, so the next band can be the same one, brought from another wavevector.", "The remaining notes are on the crystal's structure and ground state.", "Without a U, the gap in r²SCAN of a compound with moments on an open d shell can be several times too narrow."], "on_the_method": {"known_error": "We have no test on magnets or on bands as narrow as its holes', whose masses depend strongly on the functional, and whose real carriers often hop as small polarons."}}, "run_times": {"this_property": ["r²SCAN single point with band energies, 5 runs (16 atoms, 96 k-points, spin-polarised): from 50 s (bands at 36 k-points) to 3.3 min (bands at 320 k-points) on 16 vCPUs, summing to 9.7 min.", "BoltzTraP2, band interpolation and Boltzmann transport (16 atoms, 12 bands, 284 irreducible k-points): 5 s on 4 vCPUs (AMD EPYC).", "Together these used 2.6 vCPU-hours."]}}